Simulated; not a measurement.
{"material": "R-3c AlF₃(01-12) on Fd-3m Lu₂Ti₂O₇(100)", "family": "junctions of semiconductors and insulators", "design": {"substrate": "Lu2Ti2O7", "film": "AlF3", "fit": 1}, "method": "One abrupt interface between two stoichiometric slabs in vacuum, at 0 K, with the film strained to the substrate. Indices are on the axes of each space group's standard setting. Each crystal was relaxed beforehand in r²SCAN+rVV10 in VASP. The learned potential PET-MAD ranked its faces and endings, and with D3 chose the arrangement, and but for magnetic metals and some other magnets set the film's thinning and inner displacements and each slab's far face, which DFT holds as they are. r²SCAN+rVV10 in our DFT code (PAW, 480 eV, dipole correction) relaxed up to 6 Å on each side of the interface, and the same atoms of each slab alone, for up to three pairs of endings. The values are those of the pair with the highest work of separation less the cost of its two cuts, which is the potential's less what the bare slabs gain in DFT. Band edges are those of the unstrained bulk crystals in HSE06, plus any spin–orbit shift from r²SCAN in VASP, lined up by the atoms' potentials in each slab's middle, and followed to the interface along any field there.", "check_against_measurements": {"summary": "The valence offsets were compared with published measurements on 103 pairs, whatever face was measured, and the conduction offsets on 40, many of them derived from measured gaps. They were 0.91 and 0.93 eV off (root mean square). Half of the valence offsets were within 0.38 eV, but 19 missed by over 1 eV, and the worst by 3.9 eV. Sorted afterwards, those with a face that is said to be made neutral by a partly filled plane, or with a warning of a field, did no better than predicting no change, and those with a gap of over 6 eV were about 1.2 eV off. The work and the dipole are unchecked. About a fifth of the library was added after this comparison: most of its magnets, ordered alloys and semimetals, every crystal of over 24 atoms, and those with Pr, Nd or a noble gas.", "properties": {"valence offset": {"bar": "missed, with a mean error in a change of 0.92 eV, against a bar of 0.35 and 1.76 for predicting no change", "least_change_taken_as_resolved": "0.95 eV"}, "conduction offset": {"bar": "missed, with a mean error in a change of 0.70 eV, against a bar of 0.35 and 1.42 for predicting no change", "least_change_taken_as_resolved": "0.95 eV"}}}, "known_limit": "Where our DFT code holds a lanthanide's 4f shell in the core, it uses pslibrary's PAW files with an added f projector. That projector was set by agreement with VASP, so a repeat in VASP isn't wholly independent. Our DFT code often warns that a k-mesh, which is shifted off Γ, lacks the crystal's symmetry. For 107 bulk crystals with that warning, the HSE06 gaps were within 0.1 eV of VASP's. Its effect on the slabs is untested.", "warnings": ["The 4f electrons of Lu are held in the core, as for a trivalent atom, by pslibrary's PAW files with an added f projector that was set by agreement with VASP.", "Nothing tests how far the two crystals would react in time, or whether this interface could be grown. Other faces, endings or oxygen contents can give very different values."], "caution": "Some of these results are doubtful; see the notes after them.", "substrate": {"formula": "Lu2Ti2O7", "space_group": "Fd-3m", "lattice_lengths_A": [9.937, 9.937, 9.937], "face": "(100)", "cells_in_the_ending": 1, "outer_planes_before_relaxing": "O, LuTi at 1.2 Å, O at 2.1 Å, O₄ at 2.5 Å (the cut goes through a plane of O₅, and leaves it partly filled, with O)", "on_the_relaxed_bare_face": "each element's outermost atom lies at a depth of 0.0 Å for O, 1.2 Å for Ti and 1.3 Å for Lu", "hse06_gap_eV": 4.27, "r2scan_rvv10_gap_without_spin_orbit_coupling_eV": 3.05, "spin_orbit_coupling_included": true, "bare_ionisation_energy_eV": 7.16, "bare_electron_affinity_eV": 2.89}, "film": {"formula": "AlF3", "space_group": "R-3c", "lattice_lengths_A": [4.795, 4.795, 12.48], "face": "(01-12)", "cells_in_the_ending": 1, "outer_planes_before_relaxing": "F, F₂ at 1.4 Å, Al₂ at 1.7 Å, F₂ at 2.1 Å (the cut goes through a plane of F₂, and leaves it partly filled, with F)", "on_the_relaxed_bare_face": "each element's outermost atom lies at a depth of 0.0 Å for F and 1.6 Å for Al", "note": "The lattice lengths are the unstrained crystal's, and the bare levels the strained film's.", "hse06_gap_eV": 10.75, "r2scan_rvv10_gap_without_spin_orbit_coupling_eV": 9.22, "spin_orbit_coupling_included": false, "bare_ionisation_energy_eV": 13.68, "bare_electron_affinity_eV": 2.94}, "fit": "2 cells of AlF₃(01-12) on 1 of Lu₂Ti₂O₇(100), with [20-2-1] along [011], in 49.4 Å² and 184 atoms; the film is strained by +3.6% and −0.6% in the plane and +0.4% along its normal", "values": {"valence_offset_eV": -4.95, "conduction_offset_eV": 1.52, "work_of_separation_J_per_m2": 1.49, "shortest_distance_across_A": 1.76, "interface_dipole_eV": 1.57, "alignment": "straddling (type I), with the lower conduction edge in Lu₂Ti₂O₇ and the higher valence edge in Lu₂Ti₂O₇"}, "standard_errors": {}, "definitions": {"valence_offset_eV": "The film's valence edge less the substrate's.", "conduction_offset_eV": "The film's conduction edge less the substrate's.", "work_of_separation_J_per_m2": "The energy to part the interface into two relaxed slabs, with the film still strained.", "shortest_distance_across_A": "The shortest distance between an atom of the substrate and one of the film.", "interface_dipole_eV": "How far joining raises the film's levels against the substrate's, from where a common vacuum level puts them."}, "search": ["the learned potential PET-MAD, with D3's dispersion, relaxed 96 placings of 2 pairs of endings, and has a work of separation of 1.53 J/m² for this one", "Lu₂Ti₂O₇ ends, before relaxing and in one cell of its face, in O, LuTi at 1.2 Å, O at 2.1 Å, O₄ at 2.5 Å (the cut goes through a plane of O₅, and leaves it partly filled, with O)", "AlF₃ ends, before relaxing and in one cell of its face, in F, F₂ at 1.4 Å, Al₂ at 1.7 Å, F₂ at 2.1 Å (the cut goes through a plane of F₂, and leaves it partly filled, with F)"], "other_endings": ["in the same DFT with Lu₂Ti₂O₇ ending in O₂, LuTi at 1.2 Å, O at 2.1 Å, O₃ at 2.5 Å (the cut goes through a plane of O₅, and leaves it partly filled, with O₂), which ranks 0.17 J/m² behind: valence offset −1.87 eV, conduction offset +4.61 eV, dipole +2.84 eV and work of separation 1.43 J/m², with a bare ionisation energy of 8.98 eV for Lu₂Ti₂O₇ and Al–O nearest across (its joined cell's furthest atom, of O, moved 1.13 Å; less sure, for a field in a slab)"], "bonding": "shortest distance across 1.76 Å (Al–O, the film's atom first); contacts within 1.17 times their covalent radii and 0.7 Å of both atoms' shortest: Al–O 2.0 per nm² at 1.76 Å, F–Ti 2.0 per nm² at 2.10 Å, F–Lu 2.0 per nm² at 2.36 Å", "structure": {"cell_A": [[7.027, 0.0, 0.0], [0.0, 7.027, 0.0], [0.0, 0.0, 56.0]], "symbols": "O Lu Ti O O O O O O Lu Lu Ti Ti O O O O O O O Lu Lu Ti Ti O O O O O O O Lu Lu Ti Ti O O O O O O O Lu Lu Ti Ti O O O O O O O Lu Lu Ti Ti O O O O O O O Lu Lu Ti Ti O O O O O O O Lu Lu Ti Ti O O O O O O Lu Ti O F F F Al Al F F F F F F Al Al F F F F F F Al Al F F F F F F Al Al F F F F F F Al Al F F F F F F Al Al F F F F F F Al Al F F F F F F Al Al F F F F F F Al Al F F F F F F Al Al F F F F F F Al Al F F F F F F Al Al F F F", "substrate_atoms": 88, "positions_from_the_learned_potential_A": [[5.33, 2.23, 6.52], [5.54, 0.49, 7.83], [5.23, 3.57, 7.71], [3.63, 4.05, 8.38], [3.73, 0.23, 8.76], [6.2, 5.16, 8.14], [1.24, 2.65, 8.82], [5.45, 2.34, 9.04], [0.02, 0.21, 9.32], [3.16, 2.17, 9.61], [3.47, 5.58, 10.06], [6.93, 5.45, 9.93], [0.15, 2.04, 10.06], [7.02, 3.74, 10.99], [3.5, 3.65, 11.2], [1.49, 5.78, 10.92], [5.72, 1.52, 11.39], [1.59, 1.59, 11.21], [5.48, 5.72, 10.96], [3.51, 6.97, 11.87], [1.81, 3.49, 12.54], [5.26, 3.48, 12.45], [5.3, 0.12, 12.47], [1.77, 0.03, 12.47], [0.0, 0.0, 13.32], [0.0, 3.51, 13.72], [2.05, 1.47, 13.72], [4.98, 5.56, 13.72], [2.05, 5.56, 13.72], [4.98, 1.47, 13.72], [3.51, 3.51, 14.13], [0.0, 5.27, 14.97], [0.0, 1.76, 14.97], [3.51, 1.76, 14.97], [3.51, 5.27, 14.97], [3.51, 7.03, 15.8], [0.0, 0.0, 16.21], [4.98, 2.05, 16.21], [2.05, 4.98, 16.21], [4.98, 4.98, 16.21], [2.05, 2.05, 16.21], [7.03, 3.51, 16.62], [5.27, 0.0, 17.45], [1.76, 7.03, 17.45], [1.76, 3.51, 17.45], [5.27, 3.51, 17.45], [3.51, 3.51, 18.28], [3.51, 7.03, 18.69], [5.56, 4.98, 18.69], [1.47, 2.05, 18.69], [5.56, 2.05, 18.69], [1.47, 4.98, 18.69], [0.0, 7.03, 19.1], [3.51, 1.76, 19.94], [3.51, 5.27, 19.94], [0.0, 5.27, 19.94], [0.0, 1.76, 19.94], [7.03, 3.51, 20.77], [3.51, 3.51, 21.18], [1.47, 5.56, 21.18], [5.56, 1.47, 21.18], [1.47, 1.47, 21.18], [5.56, 5.56, 21.18], [3.51, 7.03, 21.59], [1.77, 3.53, 22.46], [5.31, 3.56, 22.38], [5.26, 7.01, 22.42], [1.78, 6.89, 22.46], [7.02, 0.01, 23.09], [7.02, 3.45, 23.63], [1.98, 1.43, 23.83], [5.04, 5.52, 23.64], [2.09, 5.52, 23.63], [5.0, 1.34, 23.92], [3.54, 3.41, 24.01], [6.89, 5.12, 25.08], [7.0, 1.53, 24.78], [3.41, 1.67, 24.92], [3.74, 5.1, 24.98], [3.5, 6.95, 25.6], [0.37, 6.96, 26.11], [2.12, 4.8, 26.13], [5.02, 4.69, 26.07], [2.74, 2.1, 26.68], [0.11, 3.14, 26.28], [2.11, 6.68, 27.24], [1.53, 3.46, 27.23], [1.3, 4.87, 28.51], [0.42, 4.37, 49.48], [1.88, 1.48, 48.0], [0.4, 6.53, 48.03], [0.19, 4.71, 47.86], [0.22, 1.18, 47.51], [5.5, 0.98, 47.47], [6.95, 2.92, 47.42], [0.58, 0.88, 45.84], [3.5, 1.5, 45.99], [5.58, 1.57, 44.48], [0.62, 3.01, 44.49], [0.31, 1.27, 44.13], [0.31, 4.78, 44.21], [2.07, 0.94, 43.87], [7.02, 6.54, 43.86], [0.7, 4.52, 42.43], [0.07, 1.66, 42.43], [2.21, 1.71, 41.01], [0.77, 6.66, 41.02], [0.45, 4.91, 40.7], [0.45, 1.4, 40.7], [5.72, 1.08, 40.4], [0.13, 3.16, 40.39], [0.84, 1.14, 38.96], [3.72, 1.8, 38.96], [5.86, 1.85, 37.54], [0.91, 3.29, 37.55], [0.59, 1.54, 37.23], [0.59, 5.05, 37.23], [2.35, 1.22, 36.93], [0.27, 6.81, 36.92], [0.98, 4.79, 35.49], [0.34, 1.94, 35.49], [2.45, 1.95, 34.06], [0.99, 6.92, 34.05], [0.71, 5.16, 33.73], [0.7, 1.65, 33.76], [5.97, 1.39, 33.42], [0.43, 3.4, 33.42], [1.03, 1.34, 31.99], [3.96, 2.15, 32.08], [6.08, 2.06, 30.33], [1.12, 3.43, 30.67], [0.86, 1.72, 30.27], [4.34, 1.84, 30.45], [2.7, 1.42, 29.95], [0.63, 7.01, 29.89], [0.83, 2.01, 28.55], [3.93, 0.85, 49.48], [5.39, 4.99, 48.0], [3.92, 3.02, 48.03], [3.7, 1.2, 47.86], [3.74, 4.69, 47.51], [1.99, 4.49, 47.47], [3.44, 6.43, 47.42], [4.09, 4.39, 45.84], [7.01, 5.01, 45.99], [2.07, 5.08, 44.48], [4.13, 6.53, 44.49], [3.82, 4.78, 44.13], [3.82, 1.26, 44.21], [5.58, 4.45, 43.87], [3.51, 3.02, 43.86], [4.21, 1.0, 42.43], [3.58, 5.17, 42.43], [5.72, 5.23, 41.01], [4.28, 3.15, 41.02], [3.96, 1.4, 40.7], [3.97, 4.91, 40.7], [2.21, 4.59, 40.4], [3.65, 6.67, 40.39], [4.35, 4.65, 38.96], [0.21, 5.31, 38.96], [2.35, 5.37, 37.54], [4.42, 6.8, 37.55], [4.1, 5.05, 37.23], [4.1, 1.54, 37.23], [5.86, 4.73, 36.93], [3.79, 3.3, 36.92], [4.49, 1.28, 35.49], [3.86, 5.45, 35.49], [5.98, 5.47, 34.03], [4.52, 3.43, 34.09], [4.22, 1.68, 33.81], [4.22, 5.19, 33.74], [2.48, 4.88, 33.43], [3.93, 6.96, 33.41], [4.59, 4.92, 31.97], [0.45, 5.5, 31.97], [2.59, 5.54, 30.69], [4.68, 0.11, 30.62], [4.31, 5.35, 30.19], [0.85, 5.18, 30.19], [6.06, 5.03, 29.92], [4.07, 3.5, 29.83], [3.9, 5.96, 28.6]], "relaxed_positions_A": [[5.33, 2.23, 6.52], [5.54, 0.49, 7.83], [5.23, 3.57, 7.71], [3.63, 4.05, 8.38], [3.73, 0.23, 8.76], [6.2, 5.16, 8.14], [1.24, 2.65, 8.82], [5.45, 2.34, 9.04], [0.02, 0.21, 9.32], [3.16, 2.17, 9.61], [3.47, 5.58, 10.06], [6.93, 5.45, 9.93], [0.15, 2.04, 10.06], [7.02, 3.74, 10.99], [3.5, 3.65, 11.2], [1.49, 5.78, 10.92], [5.72, 1.52, 11.39], [1.59, 1.59, 11.21], [5.48, 5.72, 10.96], [3.51, 6.97, 11.87], [1.81, 3.49, 12.54], [5.26, 3.48, 12.45], [5.3, 0.12, 12.47], [1.77, 0.03, 12.47], [0.0, 0.0, 13.32], [0.0, 3.51, 13.72], [2.05, 1.47, 13.72], [4.98, 5.56, 13.72], [2.05, 5.56, 13.72], [4.98, 1.47, 13.72], [3.51, 3.51, 14.13], [0.0, 5.27, 14.97], [0.0, 1.76, 14.97], [3.51, 1.76, 14.97], [3.51, 5.27, 14.97], [3.51, 7.03, 15.8], [0.0, 0.0, 16.21], [4.98, 2.05, 16.21], [2.05, 4.98, 16.21], [4.98, 4.98, 16.21], [2.05, 2.05, 16.21], [7.03, 3.51, 16.62], [5.27, 0.0, 17.45], [1.76, 7.03, 17.45], [1.76, 3.51, 17.45], [5.27, 3.51, 17.45], [3.51, 3.51, 18.28], [3.51, 7.03, 18.69], [5.56, 4.98, 18.69], [1.47, 2.05, 18.69], [5.56, 2.05, 18.69], [1.47, 4.98, 18.69], [0.0, 7.03, 19.1], [3.51, 1.76, 19.94], [3.51, 5.27, 19.94], [0.0, 5.27, 19.94], [0.0, 1.76, 19.94], [7.03, 3.51, 20.77], [3.51, 3.51, 21.18], [1.47, 5.56, 21.18], [5.56, 1.47, 21.18], [1.47, 1.47, 21.18], [5.56, 5.56, 21.18], [3.51, 7.03, 21.59], [1.77, 3.54, 22.44], [5.32, 3.6, 22.35], [5.26, 7.03, 22.4], [1.78, 6.89, 22.45], [7.02, 0.03, 23.08], [7.02, 3.43, 23.6], [1.98, 1.43, 23.82], [5.08, 5.49, 23.63], [2.05, 5.5, 23.62], [5.0, 1.32, 23.92], [3.54, 3.4, 23.98], [6.9, 5.1, 25.02], [7.01, 1.53, 24.72], [3.41, 1.68, 24.91], [3.76, 5.1, 24.95], [3.48, 6.94, 25.57], [0.38, 6.95, 26.04], [2.13, 4.79, 26.1], [5.04, 4.69, 26.04], [2.71, 2.07, 26.68], [0.11, 3.14, 26.21], [2.09, 6.67, 27.17], [1.52, 3.46, 27.19], [1.28, 4.9, 28.46], [0.41, 4.38, 49.44], [1.87, 1.49, 47.97], [0.39, 6.55, 48.0], [0.18, 4.72, 47.83], [0.21, 1.19, 47.48], [5.5, 0.99, 47.44], [6.94, 2.93, 47.39], [0.57, 0.89, 45.81], [3.49, 1.51, 45.96], [5.57, 1.58, 44.45], [0.61, 3.02, 44.46], [0.3, 1.28, 44.1], [0.3, 4.79, 44.18], [2.06, 0.95, 43.83], [7.01, 6.55, 43.83], [0.69, 4.53, 42.39], [0.06, 1.67, 42.4], [2.2, 1.73, 40.98], [0.76, 6.67, 40.99], [0.44, 4.93, 40.66], [0.44, 1.41, 40.66], [5.72, 1.09, 40.36], [0.13, 3.17, 40.36], [0.83, 1.15, 38.93], [3.71, 1.81, 38.93], [5.85, 1.87, 37.51], [0.9, 3.3, 37.52], [0.58, 1.55, 37.19], [0.58, 5.06, 37.19], [2.34, 1.23, 36.9], [0.27, 6.83, 36.89], [0.97, 4.81, 35.46], [0.34, 1.95, 35.46], [2.44, 1.94, 34.03], [0.97, 6.93, 34.02], [0.69, 5.17, 33.68], [0.69, 1.66, 33.72], [5.96, 1.4, 33.39], [0.42, 3.41, 33.4], [1.03, 1.36, 31.97], [3.94, 2.16, 32.06], [6.05, 2.06, 30.36], [1.08, 3.45, 30.63], [0.83, 1.73, 30.23], [4.31, 1.86, 30.41], [2.67, 1.46, 29.92], [0.62, 7.02, 29.89], [0.77, 2.03, 28.52], [3.93, 0.86, 49.44], [5.39, 5.0, 47.97], [3.91, 3.03, 48.0], [3.69, 1.21, 47.83], [3.73, 4.71, 47.48], [1.98, 4.5, 47.44], [3.43, 6.45, 47.39], [4.09, 4.4, 45.81], [7.0, 5.02, 45.96], [2.06, 5.09, 44.45], [4.12, 6.54, 44.46], [3.81, 4.79, 44.1], [3.81, 1.28, 44.18], [5.58, 4.47, 43.83], [3.5, 3.03, 43.83], [4.2, 1.01, 42.39], [3.57, 5.18, 42.4], [5.71, 5.24, 40.98], [4.28, 3.16, 40.99], [3.96, 1.41, 40.66], [3.96, 4.92, 40.66], [2.2, 4.6, 40.36], [3.64, 6.69, 40.36], [4.34, 4.67, 38.93], [0.2, 5.32, 38.93], [2.34, 5.38, 37.51], [4.41, 6.81, 37.52], [4.09, 5.07, 37.19], [4.1, 1.55, 37.19], [5.85, 4.74, 36.9], [3.78, 3.31, 36.89], [4.48, 1.29, 35.46], [3.85, 5.46, 35.46], [5.96, 5.48, 34.0], [4.5, 3.44, 34.07], [4.21, 1.69, 33.77], [4.21, 5.2, 33.69], [2.46, 4.9, 33.41], [3.93, 6.97, 33.39], [4.57, 4.94, 31.94], [0.44, 5.5, 31.94], [2.57, 5.53, 30.65], [4.63, 0.12, 30.58], [4.29, 5.37, 30.15], [0.83, 5.2, 30.14], [6.04, 5.07, 29.88], [4.06, 3.52, 29.81], [3.85, 5.97, 28.55]], "largest_force_eV_per_A": 0.066}, "notes_on_the_results": {"warnings": ["Lu₂Ti₂O₇'s bare levels, and so the dipole, are those of its partly filled plane, and may be far from a real surface's. So may the line-up, where the crystals hardly bond.", "The slab of AlF₃ carries a field, by which its levels are put 0.17 eV lower at the interface than in its middle. The values are less sure for that.", "AlF₃'s bare levels, and so the dipole, are those of its partly filled plane, and may be far from a real surface's. So may the line-up, where the crystals hardly bond."]}, "run_times": ["structure search with the learned potential PET-MAD and D3 (184 atoms): 1,066 s on 16 vCPUs (AMD EPYC).", "r²SCAN+rVV10 potentials and edges of a bulk crystal in our DFT code (22 atoms): 30 s on 16 vCPUs (AMD EPYC).", "HSE06 band edges of a bulk crystal in our DFT code (22 atoms): 35 s on 60 vCPUs (AMD EPYC).", "r²SCAN+rVV10 potentials and edges of a bulk crystal in our DFT code (8 atoms): 9 s on 16 vCPUs (AMD EPYC).", "HSE06 band edges of a bulk crystal in our DFT code (8 atoms): 10 s on 16 vCPUs (Intel Xeon).", "r²SCAN+rVV10 relaxation of a slab in our DFT code, 4 runs (88 to 184 atoms): 133 to 1,719 s each on 16 vCPUs (AMD EPYC, Intel Xeon).", "r²SCAN+rVV10 single point of a slab in our DFT code, 4 runs (88 to 184 atoms): 159 to 1,718 s each on 16 vCPUs (AMD EPYC, Intel Xeon).", "r²SCAN+rVV10 relaxation of a slab in our DFT code (96 atoms): 75 s on 16 vCPUs (AMD EPYC).", "r²SCAN+rVV10 single point of a slab in our DFT code (96 atoms): 55 s on 16 vCPUs (AMD EPYC)."]}